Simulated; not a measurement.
{"material": "amorphous Ge₂₈As₂₄Te₄₈", "family": "chalcogenide glasses", "design": {"Ge": 28, "As": 24, "Sb": 0, "Si": 0, "Ga": 0, "chalcogens": {"Te": 100}}, "nominal_atomic_percent": {"Ge": 28, "As": 24, "Te": 48.0}, "method": "One small cell of this glass, which a learned potential quenched from the melt. r²SCAN-D3 in the DFT code relaxed the atoms without spin, in a cell whose volume the potential had set, and HSE06 was run on the result. A gap lies between a cell's highest filled and lowest empty levels at Γ. The gap without tail states leaves about four orbitals per hundred atoms out of each band. The formation energy is from the elements' crystals, with no correction. The quench is many orders of magnitude faster than any real melt's, and the glass has no hydrogen or pores, so a deposited film may be denser or lighter. This composition may crystallise or unmix when it is really melted. In tests r²SCAN-D3 lowered the potential's resting cells by 20 to 75 meV/atom, so the potential's structures are approximate.", "check_against_measurements": "None of these values has been checked against measurements.", "atoms_in_the_cell": {"As": 20, "Ge": 23, "Te": 40}, "shows_crystalline_order": false, "formation_energy_ev_per_atom": 0.093, "r2scan_gap_ev": 0.406, "r2scan_gap_without_tail_states_ev": 0.916, "hse06_gap_ev": 0.641, "hse06_gap_without_tail_states_ev": 1.233, "relaxation": {"converged": true, "steps": 10, "energy_change_ev": -2.116, "largest_force_left_ev_per_angstrom": 0.037}, "structure_from_the_learned_potential": {"cubic_cell_side_angstrom": 13.853, "positions_angstrom": {"As": [[6.827, 3.843, 11.971], [12.278, 5.733, 3.88], [2.477, 12.069, 5.159], [7.754, 13.83, 12.89], [3.427, 9.177, 12.021], [5.907, 2.117, 10.394], [13.481, 3.08, 6.676], [11.983, 3.424, 4.697], [6.645, 4.291, 3.274], [1.202, 9.985, 4.531], [3.728, 5.152, 11.707], [9.744, 5.856, 3.699], [11.145, 8.476, 5.582], [9.057, 3.915, 10.821], [9.551, 8.318, 3.648], [1.89, 2.499, 9.359], [4.68, 10.855, 5.65], [1.361, 12.177, 7.403], [8.134, 2.75, 2.018], [9.064, 10.559, 8.135]], "Ge": [[11.596, 6.057, 7.689], [1.213, 7.924, 12.471], [12.374, 5.286, 1.439], [0.037, 10.1, 6.757], [4.852, 7.334, 11.245], [3.885, 8.688, 0.546], [12.902, 7.216, 13.792], [13.799, 2.477, 3.322], [7.684, 0.568, 3.099], [11.623, 10.925, 13.708], [5.75, 2.555, 6.57], [4.982, 2.69, 4.228], [3.157, 8.941, 5.568], [5.261, 11.227, 3.234], [1.49, 5.965, 4.331], [4.056, 3.641, 9.772], [8.258, 2.213, 9.193], [6.131, 7.68, 1.195], [8.464, 12.95, 1.277], [4.357, 0.715, 11.827], [6.878, 2.152, 13.79], [10.73, 10.064, 9.942], [9.113, 8.42, 6.943]], "Te": [[6.869, 10.314, 9.56], [9.738, 5.469, 1.078], [1.36, 5.799, 10.866], [5.077, 0.27, 7.727], [4.057, 6.886, 4.391], [2.39, 3.46, 3.689], [9.528, 10.478, 12.233], [9.592, 13.852, 9.271], [13.34, 2.952, 0.823], [7.073, 7.455, 12.589], [8.448, 2.857, 6.515], [5.607, 12.396, 12.485], [12.118, 9.057, 1.627], [0.931, 5.752, 6.99], [11.059, 12.991, 1.364], [1.972, 0.373, 10.884], [4.932, 4.805, 7.645], [4.238, 2.035, 0.2], [1.999, 6.885, 1.019], [0.001, 11.135, 12.317], [8.834, 0.262, 5.4], [2.203, 8.371, 7.995], [12.309, 7.858, 9.788], [11.906, 3.609, 8.714], [12.791, 11.716, 9.793], [5.207, 5.128, 1.3], [12.671, 0.417, 6.459], [10.287, 2.546, 12.7], [7.313, 8.285, 5.107], [8.953, 6.284, 8.339], [11.019, 6.686, 11.979], [5.763, 7.862, 8.821], [2.617, 1.386, 7.069], [3.151, 10.991, 8.865], [11.538, 0.581, 11.145], [13.748, 13.805, 3.964], [7.458, 10.617, 1.897], [5.114, 0.166, 3.306], [11.487, 11.065, 5.832], [3.137, 10.861, 1.764]]}}, "structure_relaxed_by_dft": {"cubic_cell_side_angstrom": 13.853, "positions_angstrom": {"As": [[6.796, 3.774, 12.102], [12.365, 6.071, 3.711], [2.549, 11.956, 5.104], [7.8, 13.719, 13.043], [3.009, 8.896, 12.103], [5.948, 2.071, 10.418], [13.547, 3.326, 6.674], [11.987, 3.826, 4.742], [6.779, 4.313, 3.411], [1.31, 9.814, 4.475], [3.71, 5.017, 11.591], [9.856, 6.287, 3.504], [11.244, 8.455, 5.68], [9.02, 3.909, 10.953], [9.771, 8.759, 3.642], [2.1, 2.524, 9.072], [4.767, 10.874, 5.616], [1.466, 12.285, 7.381], [8.152, 2.654, 2.189], [9.044, 10.475, 8.178]], "Ge": [[11.516, 6.104, 7.722], [1.217, 7.238, 12.601], [12.319, 5.387, 1.32], [0.394, 10.176, 6.72], [4.631, 7.296, 11.143], [3.789, 8.345, 0.565], [12.814, 7.295, 13.586], [13.716, 2.71, 3.399], [7.54, 0.491, 3.235], [11.578, 11.036, 13.647], [5.835, 2.526, 6.364], [4.95, 2.665, 3.997], [3.291, 8.904, 5.641], [5.115, 11.116, 3.158], [1.576, 6.259, 4.384], [4.233, 3.635, 9.639], [8.274, 2.2, 9.293], [6.165, 7.528, 1.095], [8.352, 12.805, 1.454], [4.453, 0.599, 11.849], [6.946, 2.07, 0.064], [10.772, 9.986, 9.906], [9.097, 8.344, 6.957]], "Te": [[6.701, 10.396, 9.315], [9.677, 5.611, 0.917], [1.213, 5.334, 10.868], [5.257, 0.295, 7.678], [4.241, 6.867, 4.437], [2.289, 3.743, 3.616], [9.543, 10.448, 12.174], [9.219, 13.646, 9.546], [13.124, 2.954, 0.882], [6.893, 7.49, 12.371], [8.595, 2.793, 6.624], [5.635, 12.281, 12.588], [12.512, 9.233, 1.447], [1.193, 5.874, 7.082], [10.963, 12.855, 1.576], [2.057, 0.596, 10.812], [5.151, 4.777, 7.563], [4.317, 2.209, 0.006], [2.001, 6.441, 1.093], [13.774, 11.223, 12.237], [8.73, 0.154, 5.573], [2.13, 8.458, 8.13], [12.341, 7.756, 9.861], [12.036, 3.702, 8.768], [12.786, 11.714, 9.716], [5.143, 5.112, 1.543], [12.403, 0.87, 6.486], [10.237, 2.409, 12.717], [7.478, 8.605, 4.975], [8.864, 6.16, 8.326], [10.767, 6.778, 12.03], [5.416, 8.018, 8.689], [2.869, 1.39, 6.835], [2.987, 11.196, 9.165], [11.431, 0.481, 11.075], [13.783, 0.228, 4.181], [7.262, 10.437, 1.76], [4.977, 13.777, 3.206], [11.754, 10.951, 6.286], [3.074, 10.625, 1.629]]}}, "run_times": ["a learned potential's quench at 0.5 K/ps in LAMMPS, 4 melts to a run, 4 runs (400 atoms): 6,803 to 7,162 s each on 4 vCPUs (AMD EPYC).", "a learned potential's quench of 6 small cells in LAMMPS (82 atoms): 241 s on 4 vCPUs (AMD EPYC).", "r²SCAN-D3 relaxation, 6 runs (77 to 83 atoms): 127 to 534 s each on 16 vCPUs (AMD EPYC, Intel Xeon).", "r²SCAN-D3 single point, 6 runs (77 to 83 atoms): 11 to 16 s each on 16 vCPUs (AMD EPYC).", "HSE06 single point, 6 runs (77 to 83 atoms): 35 to 48 s each on 16 vCPUs (AMD EPYC, Intel Xeon)."]}